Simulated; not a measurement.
{"property": "nucleation of a metal on a surface: a small cluster, flat against heaped", "metal": "Ru", "atoms": 3, "substrate": "W(110)", "series": ["Ru clusters on W(110), by the number of atoms", "Clusters of 3 atoms on W(110), by the metal", "Clusters of 3 Ru atoms, by the substrate"], "slab": "The slab was cut from the bulk crystal, and its lowest 48 atoms are held. Its cell has 96 atoms.", "method": "Plane-wave PAW DFT, with a dipole correction, a 3×3 k-mesh and 0.15 eV of Gaussian smearing, from which the energies are extrapolated to none. r²SCAN+rVV10 (cutoff 450 eV) chose the structures. RPBE (420 eV) and PBEsol (420 eV) relaxed those again wherever they give a value, with no wider search. Each of these has its own lattice constant. In the DFT code each final energy had a search for lower electronic states with collinear spins, which doesn't try every magnetic order. There is no spin–orbit, zero-point or thermal term, and no vibrations were calculated. The free atom is in each method's lowest state, which needn't be the real atom's.", "search": "The learned potentials PET-MAD-S v1.6.0 and PET-OMat-S v1.0.0 (with D3) relaxed 200 random, grown and altered starts, and any that split or came within 4.3 Å of its periodic image was dropped. r²SCAN+rVV10 at 450 eV on a 2×2 k-mesh shifted off Γ began to relax 10 of their low structures, and went on with 4, of which 3 had the full settings. A potential also chose some of the relaxations' steps, but every structure here ends on DFT's own forces (at most 0.06 eV/Å, or 0.08 in the other relaxed methods).", "definitions": "A cluster is heaped if an atom sits on top of others, or stands over 1.2 Å above one and clearly further from the slab, so an upright one counts. Any other is called flat, and can be tilted, puckered or even three-dimensional. Either may be a saddle. One under which a bond of the slab has parted counts apart, as reacted. Reactions, alloying and defects weren't searched for. But for their difference, the energies are of the lower of flat and heaped, and a positive binding is a gain.", "known_errors": "This method missed our own marks against measurements. In r²SCAN+rVV10, dimers' binding on metals had a median error of 47% (0.09 eV; always guessing the measured median gives 34%), too strong in 6 of 14, with the right sign in 10 of 11 changes over 0.1 eV. Lone atoms' binding, nearly all on metals, had a median error of 26% (0.53 eV; always guessing the measured median gives 15%), too strong in 21 of 26, with the right sign in 48 of 62 changes over 0.1 eV. Whether the flat cluster of six is the lower gave the observed wetting in 50 of 59 pairs, and wrongly said 'wets' in 9 and 'does not wet' in 0, while guessing that metals alone are wetted gets 50. No nitride, silica or passivated face was among these. A search of twice the effort from another seed, on 25 random pairs of this sort, ended over 0.1 eV lower for 8 of 129 structures and as much higher for 1 (by at most 1.2 eV, or 11% of that one's binding against free atoms). It found 6 forms that the first hadn't, and missed 3. With a denser mesh (and a metal one layer thicker) or a wider sheet, the binding per atom of 12 clusters of four against free atoms moved by at most 0.09 eV (2%). Heaped less flat moved by at most 0.11 eV (10% of its mean size), but for one case whose new search missed the lowest heap, by 2.0 eV.", "energies_eV": {"heaped less flat, for the whole cluster (positive if flat is lower)": {"r²SCAN+rVV10": 3.74, "RPBE": 3.5, "PBEsol": 3.85}, "binding per atom, against lone adatoms": {"r²SCAN+rVV10": 0.02, "RPBE": -0.01, "PBEsol": 0.05}, "binding of the last atom, against a lone adatom": {"r²SCAN+rVV10": 0.2, "RPBE": 0.13, "PBEsol": 0.22}, "energy per atom over the bulk metal": {"r²SCAN+rVV10": 0.04, "RPBE": -0.14, "PBEsol": 0.18}, "binding per atom, against free atoms": {"r²SCAN+rVV10": 6.63, "RPBE": 6.12, "PBEsol": 7.58}}, "agreement_on_the_sign": {"heaped less flat, for the whole cluster (positive if flat is lower)": "all 3 methods agree", "binding per atom, against lone adatoms": "too close to tell, as a value is within 0.04 eV of zero"}, "structures_in_r²SCAN+rVV10": {"surface_cell_ang": [[10.95, -7.74], [7.3, 10.33]], "flat": {"shape": "a line", "raised_atoms": 0, "distances_between_neighbours_ang": [2.88, 2.89], "each_atom's_nearest_in_the_slab_ang": ["W 2.39, W 2.47, W 2.72", "W 2.41, W 2.42", "W 2.39, W 2.47, W 2.71"], "heights_over_the_clean_slab's_highest_atom_but_H_ang": [1.86, 1.83, 1.86], "largest_move_of_a_slab_atom_but_H_ang": 0.12, "bader_charge_e": -1.71, "atoms'_Hirshfeld_moments_muB": [0.0, 0.0, 0.0], "moment_of_the_cell_muB": 0.0, "work_function_eV": 4.48, "binding_within_the_cluster_lifted_off_and_frozen_eV": 2.82, "binding_of_that_frozen_cluster_to_the_slab_eV": 17.06, "distance_to_its_periodic_image_ang": 9.3, "atoms_from_its_middle_ang": ["Ru -0.98 2.71 0.01", "Ru 0.00 0.00 -0.02", "Ru 0.98 -2.71 0.01"], "nearest_slab_atoms_ang": ["W -0.04 -3.89 -1.80", "W 0.02 3.92 -1.80", "W -0.95 -1.33 -1.79", "W 0.94 1.35 -1.79", "W -1.86 1.25 -1.77", "W 1.84 -1.23 -1.78", "W 2.72 -3.80 -1.76", "W -2.74 3.82 -1.76"]}, "heaped": {"shape": "planar", "raised_atoms": 1, "distances_between_neighbours_ang": [2.38, 2.38, 2.84], "each_atom's_nearest_in_the_slab_ang": ["W 2.44, W 2.46, W 2.79", "W 2.45, W 2.46, W 2.78", "W 3.94"], "heights_over_the_clean_slab's_highest_atom_but_H_ang": [1.85, 1.85, 3.76], "largest_move_of_a_slab_atom_but_H_ang": 0.1, "bader_charge_e": -0.99, "atoms'_Hirshfeld_moments_muB": [0.3, 0.3, 2.2], "moment_of_the_cell_muB": 2.7, "work_function_eV": 4.58, "binding_within_the_cluster_lifted_off_and_frozen_eV": 6.02, "binding_of_that_frozen_cluster_to_the_slab_eV": 10.11, "distance_to_its_periodic_image_ang": 11.2, "atoms_from_its_middle_ang": ["Ru 1.42 -0.02 -0.64", "Ru -1.42 -0.01 -0.64", "Ru 0.00 0.03 1.28"], "nearest_slab_atoms_ang": ["W 0.42 -1.36 -2.42", "W -0.40 1.32 -2.42", "W 2.34 1.34 -2.47", "W -2.32 -1.38 -2.47", "W -3.14 1.28 -2.40", "W 3.16 -1.31 -2.40"]}}, "lone_adatom": {"binding_against_the_free_atom_eV": {"r²SCAN+rVV10": 6.6, "RPBE": 6.13, "PBEsol": 7.53}, "in_r²SCAN+rVV10": {"each_atom's_nearest_in_the_slab_ang": ["W 2.40, W 2.40"], "heights_over_the_clean_slab's_highest_atom_but_H_ang": [1.8], "largest_move_of_a_slab_atom_but_H_ang": 0.08, "bader_charge_e": -0.64, "atoms'_Hirshfeld_moments_muB": [0.0], "moment_of_the_cell_muB": 0.0, "work_function_eV": 4.72}}, "free_atom's_unpaired_electrons": {"r²SCAN+rVV10": 4.0, "RPBE": 4.0, "PBEsol": 4.0}, "bulk_metal_cohesive_energy_eV": {"r²SCAN+rVV10": 6.67, "RPBE": 5.98, "PBEsol": 7.77}, "clean_slab_in_r²SCAN+rVV10": {"work_function_eV": 4.98}, "other_runs": "Those of the lone adatom, the clean slab and the other references are in this pair's record of two atoms, and each smaller cluster's in its own.", "run_times": ["search for a cluster's structures on the learned potential PET-MAD-S v1.6.0 (99 atoms): 300 s on 8 vCPUs (Intel Xeon).", "search for a cluster's structures on the learned potential PET-OMat-S v1.0.0 (99 atoms): 446 s on 8 vCPUs (AMD EPYC).", "r²SCAN+rVV10 points of a first look at a cluster (first steps chosen on PET-MAD-S v1.6.0, corrected to them), in the DFT code, 7 runs (99 atoms): 409 to 801 s each on 16 vCPUs (AMD EPYC).", "r²SCAN+rVV10 points of a first look at a cluster (first steps chosen on PET-OMat-S v1.0.0, corrected to them), in the DFT code, 3 runs (99 atoms): 371 to 712 s each on 16 vCPUs (AMD EPYC).", "r²SCAN+rVV10 points that relax a cluster (first steps chosen on PET-MAD-S v1.6.0, corrected to them), in the DFT code (99 atoms): 152 s on 8 vCPUs (AMD EPYC).", "r²SCAN+rVV10 points that relax a cluster (first steps chosen on PET-MAD-S v1.6.0, corrected to them), in the DFT code, 3 runs (99 atoms): 589 to 1,012 s each on 16 vCPUs (AMD EPYC).", "r²SCAN+rVV10 points that relax a cluster, with the search for lower states (first steps chosen on PET-MAD-S v1.6.0, corrected to them), in the DFT code, 3 runs (99 atoms): 637 to 838 s each on 32 vCPUs (AMD EPYC).", "RPBE points that relax a cluster, with the search for lower states (first steps chosen on PET-MAD-S v1.6.0, corrected to them), in the DFT code, 2 runs (99 atoms): 341 to 648 s each on 32 vCPUs (AMD EPYC, Intel Xeon).", "PBEsol points that relax a cluster, with the search for lower states (first steps chosen on PET-MAD-S v1.6.0, corrected to them), in the DFT code, 2 runs (99 atoms): 261 to 346 s each on 32 vCPUs (AMD EPYC).", "r²SCAN+rVV10 single points of a cluster lifted off its slab, with the search for lower states, in the DFT code, 2 runs (3 atoms): 264 to 728 s each on 8 vCPUs (AMD EPYC)."]}